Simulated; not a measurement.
{"series": "Paramagnetic pairs with F on a site of N in wurtzite GaN, at the charge +2", "what_changes": "its partner (a small v is a vacancy)", "about": "These values are gathered from the members' own records, and the series may have further members that aren't given here. A pair of members is compared in the methods that have both. The methods disagree on it if two put it in opposite orders, each by more than any stated margin, and it's otherwise too close to tell if one is within that margin. Signs are counted likewise. A percentage is null where the mean size is within the margin. Agreement between methods doesn't show that they're right.", "quantities": [{"quantity": "the principal hyperfine coupling of ⁶⁹Ga, for the shell and along the axis where it's largest in HSE06, in MHz", "methods_and_checks": ["These are calculated by DFT in VASP, in HSE06, a dielectric-dependent PBE0, r²SCAN and PBEsol, all at HSE06's static structure, with no spin–orbit coupling. Even in the hybrids, a small isotropic part can be off by tens of per cent or more for that reason, as each record's tests on radicals show. Each cell has one k-point. For the same spin density a coupling goes as 1/S. Against measured couplings, HSE06's median error in size was 7% for nuclei other than transition-metal guests' own, which passed our check, and 39% for those, which missed it: d³ and d⁵ ions were too small, and the d⁷ and d⁸ ions of Co, Ni and Cu too large."], "members": [{"member": "Fe_Ga, S = 5/2", "HSE06": 10.1, "DD-PBE0": 11.0, "r²SCAN": 11.6, "PBEsol": 14.5}, {"member": "Mn_Ga, S = 2", "HSE06": 19.0, "DD-PBE0": 19.9, "r²SCAN": 22.5, "PBEsol": 23.9}, {"member": "v_Ga, S = 3/2", "note": "another state is close", "HSE06": -37.0, "DD-PBE0": -36.1, "r²SCAN": -38.8, "PBEsol": -32.6}], "agreement": {"margin": 1.0, "all methods": {"on_each_member's_sign": {"agree": 3, "disagree": 0}, "on_each_pair's_order": {"agree": 3, "disagree": 0}}, "DD-PBE0 against HSE06": {"on_each_member's_sign": {"agree": 3, "disagree": 0}, "on_each_pair's_order": {"agree": 3, "disagree": 0}, "mean_difference": 0.9, "mean_absolute_difference_as_percent_of_the_mean_size": 4.1, "mean_absolute_difference_in_changes_between_members_as_percent_of_their_mean_size": 0.0}, "r²SCAN against HSE06": {"on_each_member's_sign": {"agree": 3, "disagree": 0}, "on_each_pair's_order": {"agree": 3, "disagree": 0}, "mean_difference": 1.07, "mean_absolute_difference_as_percent_of_the_mean_size": 10.3, "mean_absolute_difference_in_changes_between_members_as_percent_of_their_mean_size": 9.5}, "PBEsol against HSE06": {"on_each_member's_sign": {"agree": 3, "disagree": 0}, "on_each_pair's_order": {"agree": 3, "disagree": 0}, "mean_difference": 4.57, "mean_absolute_difference_as_percent_of_the_mean_size": 20.7, "mean_absolute_difference_in_changes_between_members_as_percent_of_their_mean_size": 0.9}}}, {"quantity": "the principal hyperfine coupling of ¹⁴N, for the shell and along the axis where it's largest in HSE06, in MHz", "methods_and_checks": ["These are calculated by DFT in VASP, in HSE06, a dielectric-dependent PBE0, r²SCAN and PBEsol, all at HSE06's static structure, with no spin–orbit coupling. Even in the hybrids, a small isotropic part can be off by tens of per cent or more for that reason, as each record's tests on radicals show. Each cell has one k-point. For the same spin density a coupling goes as 1/S. Against measured couplings, HSE06's median error in size was 7% for nuclei other than transition-metal guests' own, which passed our check, and 39% for those, which missed it: d³ and d⁵ ions were too small, and the d⁷ and d⁸ ions of Co, Ni and Cu too large."], "members": [{"member": "Fe_Ga, S = 5/2", "HSE06": 6.48, "DD-PBE0": 6.32, "r²SCAN": 7.85, "PBEsol": 5.55}, {"member": "Mn_Ga, S = 2", "HSE06": -6.43, "DD-PBE0": -5.66, "r²SCAN": -4.6, "PBEsol": -3.91}, {"member": "v_Ga, S = 3/2", "note": "another state is close", "HSE06": 37.2, "DD-PBE0": 36.0, "r²SCAN": 45.3, "PBEsol": 28.0}], "agreement": {"margin": 1.0, "all methods": {"on_each_member's_sign": {"agree": 3, "disagree": 0}, "on_each_pair's_order": {"agree": 3, "disagree": 0}}, "DD-PBE0 against HSE06": {"on_each_member's_sign": {"agree": 3, "disagree": 0}, "on_each_pair's_order": {"agree": 3, "disagree": 0}, "mean_difference": -0.197, "mean_absolute_difference_as_percent_of_the_mean_size": 4.3, "mean_absolute_difference_in_changes_between_members_as_percent_of_their_mean_size": 4.5}, "r²SCAN against HSE06": {"on_each_member's_sign": {"agree": 3, "disagree": 0}, "on_each_pair's_order": {"agree": 3, "disagree": 0}, "mean_difference": 3.77, "mean_absolute_difference_as_percent_of_the_mean_size": 22.6, "mean_absolute_difference_in_changes_between_members_as_percent_of_their_mean_size": 15.4}, "PBEsol against HSE06": {"on_each_member's_sign": {"agree": 3, "disagree": 0}, "on_each_pair's_order": {"agree": 3, "disagree": 0}, "mean_difference": -2.54, "mean_absolute_difference_as_percent_of_the_mean_size": 25.2, "mean_absolute_difference_in_changes_between_members_as_percent_of_their_mean_size": 26.9}}}]}